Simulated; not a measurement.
{"material": "Fm-3m Pt(111) on Pbcn ZnTa₂O₆(010)", "family": "metals on semiconductors and insulators", "design": {"substrate": "ZnTa2O6", "film": "Pt", "fit": 1}, "method": "Our DFT code. r²SCAN+rVV10 with PAW at 480 eV and a dipole correction, on two stoichiometric slabs that meet at one interface, in vacuum. A metal's slab is about 12 Å thick, and another's about 18 to 22 Å, or less in the densest crystals. The learned potential PET-MAD, with D3, thins the strained film, relaxes each slab's far face, and searches the placings of a few stored endings. It moves a magnetic metal, and some other magnets, only as a whole, and those thin as a usual metal does. For up to three pairs of endings, DFT then relaxes up to 6 Å on each side of the interface, with the rest of the film rigid, and the same atoms of each slab alone. The values are those of the pair with the highest work of separation less the cost of its two cuts, which is the potential's less what the bare slabs gain in DFT. Band edges are the unstrained bulk crystals' in HSE06, plus spin–orbit shifts from r²SCAN in VASP where an element is as heavy as Cu (in a magnet, only with Se, Br, Te or I). They are lined up by the atoms' potentials in each slab's middle, and followed to the interface along any field there. Where a metal's carriers enter r²SCAN's own bands, they are read just behind the relaxed atoms. The crystals were relaxed once beforehand in VASP's r²SCAN+rVV10, and PET-MAD ranked their faces.", "check_against_measurements": {"summary": "The barriers were compared with published measurements on 249 pairs, whatever face was measured and with a pair's two barriers related by its measured gap, and were 0.45 eV off for electrons and 0.53 for holes (root mean square), with the largest misses on wide gaps. Their differences between two substrates under one metal beat predicting none, though for electrons only narrowly without the gaps of over 5 eV, but those between two metals on one substrate didn't: they were 0.44 eV off against 0.38, though 70% of those measured at 0.2 eV or more had the right sign. The works were compared with those of 62 pairs, mostly from liquid drops on ceramics or glass and then raised by 28% (the median by which the solid metals' calculated surface energies exceed their liquids' measured surface tensions), and were 0.76 J/m² too high on average, most of all on nitrides, SiC and diamond, and their differences were worse than predicting none (1.04 against 0.54 J/m²). The dipole is unchecked. Where two metals' barriers were calculated to differ by 0.65 eV or more, the measured difference was typically a third of that, so a ranking of metals is the calculation's, and may not hold in real contacts. The 25 electron barriers that were calculated at 0.6 eV or less, with 1.5 eV or more for holes, were 0.5 eV too low on average. About a fifth of the library was added after this comparison: most of its magnets, ordered alloys and semimetals, every crystal of over 24 atoms, and those with Pr, Nd or a noble gas. Eleven electron barriers with those metals, seven of them Cr's, were then 0.77 eV off, or 0.43 without Cr on BN, which was 2.2 eV too low. Three more were stopped unfinished.", "properties": {"electron barrier": {"bar": "missed, with an error in a change of substrate of 0.63 eV, against a bar of 0.40 and 1.31 for predicting no change", "least_change_taken_as_resolved": "0.65 eV"}, "hole barrier": {"bar": "missed, with an error in a change of substrate of 0.80 eV, against a bar of 0.40 and 1.71 for predicting no change", "least_change_taken_as_resolved": "0.8 eV"}}, "failed": {"a barrier's change between two metals on one substrate": "an error of 0.44 eV, against a bar of 0.40 and 0.38 for predicting no change", "work of separation": "an error in a change of 1.04 J/m², against a bar of 0.45 and 0.54 for predicting no change"}}, "known_limit": "Against measurements of liquid metals on crystals with a gap, this method's works of separation did worse than predicting no change. They are those of ideal, clean faces, and can be many times the measured ones, above all on diamond, SiC and nitrides.", "no_result": "The band edges of bulk ZnTa₂O₆ couldn't be calculated, so no DFT was run on the interface. The electrons did not reach self-consistency.", "run_times": ["r²SCAN+rVV10 potentials and edges of a bulk crystal in our DFT code (36 atoms): 16 s on 16 vCPUs (Intel Xeon).", "HSE06 band edges of a bulk crystal in our DFT code (36 atoms): 21 s on 60 vCPUs (AMD EPYC).", "a step, with no result: 999 s on 16 vCPUs (AMD EPYC).", "structure search with the learned potential PET-MAD and D3 (222 atoms): 695 s on 16 vCPUs (AMD EPYC)."]}